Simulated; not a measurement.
{"material": "amorphous Si₆₄Sr₃₆ oxide", "family": "silicate, aluminate and oxynitride glasses", "design": {"Al": 0, "Mg": 0, "Sr": 36, "La": 0, "Y": 0, "Sc": 0, "Ta": 0, "Ti": 0, "nitrogen": 0}, "nominal_atomic_percent": {"Si": 24.24, "Sr": 13.64, "O": 62.12}, "method": "One small cell of this glass, which a learned potential quenched from the melt. r²SCAN in the DFT code relaxed the atoms without spin, in a cell whose volume the potential had set, and HSE06 was run on the result. A gap lies between a cell's highest filled and lowest empty levels at Γ, so tail and defect states count. The formation energy is from the elements' crystals and O₂ and N₂ molecules, with no correction. The quench is many orders of magnitude faster than any real melt's, and the glass has no hydrogen or pores, so a deposited film may be denser or lighter. This composition may crystallise or unmix when it is really melted.", "check_against_measurements": "None of these values has been checked against measurements.", "atoms_in_the_cell": {"O": 49, "Si": 19, "Sr": 11}, "shows_crystalline_order": false, "formation_energy_ev_per_atom": -3.077, "r2scan_gap_ev": 4.213, "hse06_gap_ev": 5.263, "relaxation": {"converged": true, "steps": 7, "energy_change_ev": -0.117, "largest_force_left_ev_per_angstrom": 0.046}, "structure_from_the_learned_potential": {"cubic_cell_side_angstrom": 10.6, "positions_angstrom": {"O": [[4.338, 1.676, 5.634], [10.062, 6.551, 1.651], [8.26, 9.662, 3.224], [1.425, 7.924, 0.646], [3.809, 8.881, 0.072], [3.025, 6.492, 9.713], [6.295, 4.941, 8.827], [6.811, 9.523, 0.92], [5.965, 3.97, 3.1], [7.298, 7.284, 7.1], [7.639, 7.366, 1.94], [5.765, 2.344, 9.288], [9.838, 0.804, 5.217], [8.735, 9.499, 6.79], [5.772, 8.558, 3.258], [5.858, 6.185, 4.506], [3.105, 2.789, 3.494], [2.359, 0.23, 3.212], [1.942, 5.698, 4.957], [8.259, 6.414, 10.203], [8.453, 3.269, 2.34], [7.137, 3.927, 5.546], [10.503, 4.582, 6.306], [3.288, 9.621, 6.644], [1.222, 7.651, 3.274], [2.315, 5.377, 7.482], [9.032, 1.291, 7.687], [7.361, 9.149, 9.022], [3.654, 7.636, 4.366], [9.232, 8.783, 0.362], [6.442, 3.92, 0.682], [2.708, 3.932, 9.696], [1.427, 8.12, 5.884], [8.417, 0.647, 10.19], [6.056, 9.786, 6.825], [4.354, 0.277, 8.581], [0.631, 2.147, 2.614], [4.756, 8.09, 8.251], [0.662, 10.332, 7.191], [4.503, 4.239, 5.272], [1.745, 5.403, 1.81], [6.237, 1.606, 2.065], [1.862, 8.628, 8.676], [2.861, 1.816, 1.067], [4.661, 6.445, 2.061], [0.466, 5.398, 9.417], [0.017, 2.079, 9.714], [2.169, 3.248, 5.951], [8.246, 3.205, 9.347]], "Si": [[1.787, 9.133, 7.129], [9.133, 1.801, 9.259], [2.057, 7.263, 4.625], [6.62, 3.626, 9.675], [8.014, 9.707, 10.389], [1.077, 6.837, 1.812], [9.74, 0.172, 6.664], [7.365, 8.835, 7.379], [6.895, 3.052, 2.059], [3.521, 2.923, 5.074], [2.195, 1.702, 2.55], [4.594, 9.572, 7.72], [2.587, 8.055, 10.082], [7.188, 8.86, 2.446], [2.028, 5.264, 9.138], [8.845, 7.205, 0.824], [1.481, 4.738, 6.214], [4.973, 7.104, 3.452], [6.007, 4.526, 4.593]], "Sr": [[10.511, 10.28, 3.156], [9.537, 3.093, 4.52], [4.335, 10.269, 4.357], [5.083, 6.071, 7.095], [5.704, 7.113, 10.414], [6.282, 1.825, 7.042], [10.492, 3.897, 0.87], [3.797, 4.236, 1.374], [8.878, 5.525, 8.053], [2.302, 1.717, 9.03], [4.907, 0.537, 0.356]]}}, "structure_relaxed_by_dft": {"cubic_cell_side_angstrom": 10.6, "positions_angstrom": {"O": [[4.299, 1.664, 5.63], [10.058, 6.564, 1.658], [8.194, 9.737, 3.227], [1.428, 7.909, 0.638], [3.792, 8.883, 0.052], [3.016, 6.471, 9.75], [6.312, 4.896, 8.774], [6.795, 9.518, 0.9], [5.962, 3.986, 3.078], [7.322, 7.29, 7.129], [7.628, 7.379, 1.961], [5.777, 2.323, 9.352], [9.846, 0.844, 5.245], [8.743, 9.501, 6.753], [5.736, 8.576, 3.218], [5.868, 6.198, 4.488], [3.113, 2.782, 3.486], [2.349, 0.226, 3.193], [1.926, 5.686, 4.937], [8.241, 6.412, 10.227], [8.45, 3.276, 2.333], [7.149, 3.958, 5.528], [10.515, 4.598, 6.324], [3.303, 9.569, 6.651], [1.238, 7.639, 3.253], [2.313, 5.411, 7.48], [9.074, 1.267, 7.73], [7.394, 9.205, 9.001], [3.655, 7.614, 4.367], [9.21, 8.784, 0.384], [6.485, 3.994, 0.661], [2.746, 3.927, 9.664], [1.43, 8.097, 5.864], [8.446, 0.661, 10.245], [6.056, 9.762, 6.814], [4.384, 0.273, 8.559], [0.624, 2.155, 2.65], [4.775, 8.07, 8.271], [0.67, 10.29, 7.169], [4.527, 4.223, 5.26], [1.721, 5.383, 1.784], [6.193, 1.663, 1.987], [1.872, 8.579, 8.655], [2.83, 1.832, 1.068], [4.631, 6.44, 2.056], [0.473, 5.381, 9.424], [0.034, 2.075, 9.765], [2.18, 3.28, 5.938], [8.267, 3.185, 9.365]], "Si": [[1.796, 9.094, 7.121], [9.163, 1.79, 9.291], [2.056, 7.247, 4.602], [6.642, 3.615, 9.685], [8.019, 9.724, 10.397], [1.076, 6.821, 1.791], [9.752, 0.174, 6.671], [7.382, 8.843, 7.374], [6.89, 3.085, 2.03], [3.519, 2.93, 5.06], [2.179, 1.703, 2.555], [4.61, 9.546, 7.727], [2.589, 8.035, 10.081], [7.175, 8.877, 2.442], [2.033, 5.259, 9.134], [8.829, 7.209, 0.838], [1.488, 4.754, 6.223], [4.97, 7.103, 3.432], [6.015, 4.535, 4.569]], "Sr": [[10.48, 10.307, 3.159], [9.543, 3.137, 4.506], [4.276, 10.257, 4.375], [5.112, 6.08, 7.072], [5.7, 7.069, 10.434], [6.195, 1.809, 7.091], [10.456, 3.9, 0.875], [3.792, 4.22, 1.366], [8.922, 5.544, 8.07], [2.306, 1.713, 9.138], [4.899, 0.516, 0.368]]}}, "run_times": ["a learned potential's quench at 7 K/ps in LAMMPS, 4 melts to a run, 4 runs (399 to 401 atoms): 2,567 to 3,447 s each on 4 vCPUs (AMD EPYC).", "a learned potential's quench of 6 small cells in LAMMPS (79 atoms): 168 s on 4 vCPUs (AMD EPYC).", "r²SCAN relaxation, 6 runs (79 to 82 atoms): 28 to 60 s each on 16 vCPUs (AMD EPYC, Intel Xeon).", "r²SCAN single point, 6 runs (79 to 82 atoms): 6 to 22 s each on 16 vCPUs (AMD EPYC, Intel Xeon).", "HSE06 single point, 6 runs (79 to 82 atoms): 13 to 33 s each on 16 vCPUs (AMD EPYC, Intel Xeon)."]}